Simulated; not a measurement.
{"film": "amorphous In–Ge oxide (In:Ge = 5:1)", "defect": "an oxygen vacancy", "series": "Oxygen vacancies in amorphous In–Ge oxide (In:Ge = 5:1), from site to site", "method": "Plane-wave PAW DFT in our DFT code, at the one k-point (¼, ¼, ¼) and at the film's own fixed lattice. r²SCAN found the structures, with the middle of a smooth cutoff at 330 eV in the searches and then at 540 eV. HSE06, DD-PBE0 and HISS are single points at those structures, at 510 eV. DD-PBE0 has 1/ε∞ = 0.26 of exact exchange, by the film's calculated ε∞, and HISS is a double range-separated hybrid. An even number of electrons was relaxed without spin, and then tested for a lower magnetic state in r²SCAN, but in the hybrids only at saddles with a narrow gap. \"HSE06, relaxed\" is no single point, but has each structure converged again in HSE06. At each charge DFT relaxed starting structures about the site, and for a full shell that stayed there a learned potential proposed more. The lowest form at the site was taken, which needn't be the lowest in the cell. Where hops were searched, it then settled, step by step, into any lower minimum that it reaches with its electrons kept, either over less than 0.2 eV or, if that minimum is no hop away, by a way no higher than its lowest hop. Values are for the settled form unless they say otherwise. A vacancy lies at that O site of the perfect film which is left over when all O are matched to those by the least movement, so it can move while trapped electrons stay on some of the same metals. An ionised one often settles at another site, and its main level then includes that move. Annealing, which wasn't done, would let an ionised one find lower sites and the glass close up further about it, and so raise its levels. Where no other start held two electrons, some moved metals or an O by 1 to 3 Å to make room for them, and how fast such a form arises is unknown. A hop moves an O or H by over 1.5 Å to another site, or changes what an H is bonded to. It keeps any trapped electrons at every minimum and saddle on its way, and in r²SCAN has a barrier back of at least 0.15 eV. Its barrier is r²SCAN's highest saddle over the start, with no zero-point energy or correction for images. Where it has several, those within 0.1 eV of that one were tested too, and some lower ones, as where its prefactor is large. Its rate adds the waiting time over any of them that lengthens the wait by a quarter or more in some method. An untested one may still be the slowest. A rate is along that one way, and counts no time in any minimum but the start. A hop's end may fall further. A single hop may be undone, so these aren't the activation energies of diffusion. Climbing-image nudged elastic bands (NEBs) ran towards the likeliest neighbouring minima. A saddle was sought at each hump, and any that converged was relaxed down both sides, until saddles, or NEBs with no hump, joined the two ends, or a few rounds had run. The lowest hops found are given, with each sort of end in turn. Rates are from harmonic transition-state theory with quantum modes and no thermal expansion, times Skodje and Truhlar's tunnelling factor for a parabolic barrier. A prefactor is one saddle's rate divided by exp(−barrier/kT), so it includes the zero-point energy, which the barrier leaves out. Every method's rate has r²SCAN's prefactor, in which any other mode within 15 cm⁻¹ of zero counts as 15. The modes are the whole cell's, at the lower cutoff. Structures and charges are r²SCAN's. A metal counts as bonded to O and to H within 2.65 and 2.45 Å for In and 2.35 and 2.1 Å for Ge. A bond to O is broken or made if it passes that by 0.15 Å on both sides. Coordinates are in Å from the O, the vacant site, the H or the middle of two H.", "film's_making": "The film is modelled by 6 cubic and periodic cells of 155 atoms, with no surface and no hydrogen of their own. They're fully oxidised (In at +3, Ge at +4), so no cation dopes them, and they have no carriers. A learned potential cooled each from a melt, at 30 K/ps from 1,900 to 700 K, at no pressure. Its cations began mixed at random, and cells so small can't show whether they would separate. 1 more of this film's cells was dropped for beginning to crystallise. r²SCAN relaxed the cells to zero pressure, though a cube keeps a shear stress, mostly of 1 to 2 GPa, and aged them: it put a vacancy (neutral, and +2) or a proton at each O, or a hydride beside each metal atom, relaxed, undid that and relaxed again, and kept forms that were over 0.04 eV lower with no O–O or metal–metal bond. A wider search can still find lower ones. A sputtered or ALD film isn't made so, and its structure may differ.", "known_errors": "A random sample of defects was repeated, across some tens of amorphous oxides of In or Sn with various other cations. At the same structures, 55 r²SCAN barriers differed in VASP by 0.04 eV (root mean square; 5% of their mean). Against the RPA at the same structures, 227 barriers differed by 14% of their mean in r²SCAN, 8% in HSE06, 7% in DD-PBE0 and 18% in HISS (root mean squares). On average r²SCAN's were 7% lower, and HISS's 7% higher. The following tests are of the same methods in amorphous In–Ga–Zn oxides, and not in this film. At 34 sites r²SCAN's search was repeated with twice the effort and another seed. Of their 50 lowest barriers, 37 stayed within 0.05 eV. The rest moved by a median of 24%, and three several-fold, mostly as the defect began in another form. At the full cutoff and with opposite finite differences, 12 hops' r²SCAN prefactors moved by 0.08 of a decade (root mean square; 20%), but the harmonic approximation itself wasn't tested. Converged again in cells eight times as large, in r²SCAN at the lower cutoff, 61 barriers moved by 0.10 eV (root mean square; 12% of their mean), and most where the defect rearranges the film widely. Nine more had saddles whose filled level lay over r²SCAN's conduction edge or within 0.3 eV of it, and at least four of those ionised. Even with their electrons kept at the defect, the nine fell by 25% on average (17% in HSE06 at those structures), and two by over 75%. ", "lab_check": "Nothing that this method gives for defects in this film has been checked against measurements. Against six measured amorphous oxides with Sn or Mg, HSE06's gaps were on average 31% too narrow, and HISS's and DD-PBE0's 12 and 15% off (root mean squares). What follows is of the same method in oxides of In, Ga and Zn alone. We found no measured barrier or rate that is known to be this defect's, so these values are unchecked. Models of films' anneals and transistors' drift that were built on like calculations have missed their tests against measurements.", "cell": {"atoms": "In50 Ge10 O95", "side_Å": 12.67, "film's_density_g/cm³": 6.45}, "site": "cell 4, site 139 (In2Ge), an O that was chosen at random, apart from its cell's others", "charges": [{"charge": "+2", "start": {"vacant_O_site_in_the_perfect_film": {"its_metals_(and_how_many_O_each_has)": "Ge at 1.77 Å (4 O), In at 2.04 Å (4 O), In at 2.28 Å (6 O)", "Bader_charge_e": -1.27, "electron's_potential_energy_over_the_mean_at_O_eV": -0.46}}, "search": "12 relaxations at neighbouring places, 45 NEBs and 40 saddles", "hops": [{"hop": "the vacancy moves", "saddles_on_the_way": 6, "at_the_highest": "a rearrangement on the way", "film's_change": {"furthest_move": "O by 1.67 Å", "move_over_0.5_Å": "21 O, 8 In and 3 Ge", "bonds_broken": "12 In–O and 2 Ge–O", "bonds_made": "13 In–O and 2 Ge–O"}, "saddle": {"its_unstable_mode_moves_most": "In", "moving_O's_metals": "In at 2.12 Å (4 O), In at 2.13 Å (5 O), In at 2.33 Å (6 O)", "atoms_within_3.5_Å_of_the_moving_O_xyz": "O 0.00 0.00 0.00; In 1.95 0.75 -0.40; In -1.50 -0.58 -1.40; In -0.20 -1.73 1.54; O 0.99 -0.20 2.54; O -2.04 -1.82 0.32; In -1.08 2.57 -0.26; O -1.73 1.42 -1.93; O 1.47 0.90 -2.41; Ge -0.25 0.97 2.86; O -0.86 2.26 1.87; O 1.16 -2.99 0.69; O -1.64 -0.18 2.85; O 3.19 -0.56 0.65", "imaginary_wavenumber_cm⁻¹": 65}, "end": {"metals_about_the_emptied_site": "In2Ge"}, "end_over_the_start_eV": {"r²SCAN": 0.02, "HSE06": 0.12, "DD-PBE0": 0.13, "HISS": 0.22, "HSE06, relaxed": 0.12}, "barrier_eV": {"r²SCAN": 1.09, "HSE06": 1.07, "DD-PBE0": 1.08, "HISS": 1.07, "HSE06, relaxed": 1.05}, "barrier's_range_across_methods": {"eV": 0.04, "percent_of_their_mean": 3}, "zero-point_change_eV": -0.01, "other_saddles_that_slow_it": [{"over_r²SCAN's_highest_eV": {"r²SCAN": -0.04, "HSE06": -0.03, "DD-PBE0": -0.03, "HISS": 0.03}, "imaginary_wavenumber_cm⁻¹": 71, "zero-point_change_eV": -0.01, "prefactor_THz": {"100 °C": 4.7, "250 °C": 4.6, "400 °C": 4.6}}, {"over_r²SCAN's_highest_eV": {"r²SCAN": -0.06, "HSE06": 0.08, "DD-PBE0": 0.1, "HISS": 0.27}, "imaginary_wavenumber_cm⁻¹": 161, "zero-point_change_eV": -0.07, "prefactor_THz": {"100 °C": 100.0, "250 °C": 81.0, "400 °C": 72.0}}, {"over_r²SCAN's_highest_eV": {"r²SCAN": -0.16, "HSE06": -0.11, "DD-PBE0": -0.11, "HISS": -0.04}, "imaginary_wavenumber_cm⁻¹": 52, "zero-point_change_eV": -0.03, "prefactor_THz": {"100 °C": 14.0, "250 °C": 13.0, "400 °C": 13.0}}], "rates": {"100 °C": {"prefactor_THz": 43.0, "log10_of_the_rate_per_second": {"r²SCAN": -1.7, "HSE06": -1.9, "DD-PBE0": -2.0, "HISS": -4.1, "HSE06, relaxed": -1.6}, "range_in_decades": 2.5}, "250 °C": {"prefactor_THz": 45.0, "log10_of_the_rate_per_second": {"r²SCAN": 2.4, "HSE06": 2.3, "DD-PBE0": 2.2, "HISS": 0.9, "HSE06, relaxed": 2.5}, "range_in_decades": 1.6}, "400 °C": {"prefactor_THz": 46.0, "log10_of_the_rate_per_second": {"r²SCAN": 4.7, "HSE06": 4.6, "DD-PBE0": 4.6, "HISS": 3.7, "HSE06, relaxed": 4.8}, "range_in_decades": 1.1}}, "notes": ["Its rates count the other saddles given too, while the barrier and the prefactor beside them are those of r²SCAN's highest alone. A height over it is from single points at both saddles, as the search left them, with spin tested only at a narrow gap. Relaxed HSE06 takes HSE06's."]}, {"hop": "the vacancy moves", "saddles_on_the_way": 2, "film's_change": {"furthest_move": "O by 2.22 Å", "move_over_0.5_Å": "11 O, 3 Ge and 6 In", "bonds_broken": "9 In–O and 2 Ge–O", "bonds_made": "10 In–O and 3 Ge–O"}, "saddle": {"its_unstable_mode_moves_most": "O", "moving_O's_metals": "Ge at 1.78 Å (5 O), In at 2.07 Å (5 O)", "atoms_within_3.5_Å_of_the_moving_O_xyz": "O 0.00 0.00 0.00; Ge -1.08 0.84 1.14; In 0.14 -2.05 -0.20; O -2.50 0.72 -0.15; Ge 2.64 0.20 -0.03; O -0.74 -0.13 2.61; O 2.05 1.57 -0.91; O -0.48 2.50 1.23; O 2.31 0.15 1.66; O 0.30 -1.74 -2.36; O 2.46 -1.63 -0.58; O -2.56 -1.80 0.85; In -1.79 2.02 -1.81; O 0.58 -2.65 1.79", "imaginary_wavenumber_cm⁻¹": 69}, "end": {"metals_about_the_emptied_site": "In2Ge"}, "end_over_the_start_eV": {"r²SCAN": -0.02, "HSE06": 0.17, "DD-PBE0": 0.18, "HISS": 0.38, "HSE06, relaxed": 0.16}, "barrier_eV": {"r²SCAN": 1.33, "HSE06": 1.54, "DD-PBE0": 1.55, "HISS": 1.79, "HSE06, relaxed": 1.54}, "barrier's_range_across_methods": {"eV": 0.46, "percent_of_their_mean": 30}, "zero-point_change_eV": -0.09, "rates": {"100 °C": {"prefactor_THz": 55.0, "log10_of_the_rate_per_second": {"r²SCAN": -4.2, "HSE06": -7.0, "DD-PBE0": -7.3, "HISS": -10.4, "HSE06, relaxed": -7.0}, "range_in_decades": 6.2}, "250 °C": {"prefactor_THz": 36.0, "log10_of_the_rate_per_second": {"r²SCAN": 0.7, "HSE06": -1.2, "DD-PBE0": -1.4, "HISS": -3.7, "HSE06, relaxed": -1.2}, "range_in_decades": 4.4}, "400 °C": {"prefactor_THz": 30.0, "log10_of_the_rate_per_second": {"r²SCAN": 3.5, "HSE06": 2.0, "DD-PBE0": 1.8, "HISS": 0.1, "HSE06, relaxed": 2.0}, "range_in_decades": 3.4}}}, {"hop": "the vacancy moves", "saddles_on_the_way": 3, "film's_change": {"furthest_move": "O by 2.75 Å", "move_over_0.5_Å": "12 O, 3 Ge and 3 In", "bonds_broken": "10 In–O and 1 Ge–O", "bonds_made": "9 In–O and 2 Ge–O"}, "saddle": {"its_unstable_mode_moves_most": "O", "moving_O's_metals": "Ge at 1.72 Å (4 O), In at 2.09 Å (6 O)", "atoms_within_3.5_Å_of_the_moving_O_xyz": "O 0.00 0.00 0.00; Ge 0.62 -1.60 -0.06; In 0.02 1.81 1.04; O 1.24 -1.62 -1.71; O -1.81 0.99 1.83; O -2.41 0.67 -1.46; O -0.60 -2.88 0.25; O 1.45 0.87 2.45; O 1.83 -2.11 1.16; O 1.58 2.67 -0.07; In -1.01 1.64 -2.55; O 3.24 -0.01 0.14; In 2.71 1.48 -1.33; In -1.97 -2.12 1.76; O -1.50 3.05 -0.19", "imaginary_wavenumber_cm⁻¹": 88}, "end": {"metals_about_the_emptied_site": "In3"}, "end_over_the_start_eV": {"r²SCAN": 0.46, "HSE06": 0.59, "DD-PBE0": 0.6, "HISS": 0.75, "HSE06, relaxed": 0.57}, "barrier_eV": {"r²SCAN": 1.47, "HSE06": 1.61, "DD-PBE0": 1.63, "HISS": 1.78, "HSE06, relaxed": 1.62}, "barrier's_range_across_methods": {"eV": 0.32, "percent_of_their_mean": 20}, "zero-point_change_eV": -0.05, "rates": {"100 °C": {"prefactor_THz": 18.0, "log10_of_the_rate_per_second": {"r²SCAN": -6.5, "HSE06": -8.5, "DD-PBE0": -8.7, "HISS": -10.8, "HSE06, relaxed": -8.6}, "range_in_decades": 4.3}, "250 °C": {"prefactor_THz": 15.0, "log10_of_the_rate_per_second": {"r²SCAN": -0.9, "HSE06": -2.4, "DD-PBE0": -2.5, "HISS": -4.0, "HSE06, relaxed": -2.4}, "range_in_decades": 3.1}, "400 °C": {"prefactor_THz": 14.0, "log10_of_the_rate_per_second": {"r²SCAN": 2.2, "HSE06": 1.1, "DD-PBE0": 1.0, "HISS": -0.2, "HSE06, relaxed": 1.0}, "range_in_decades": 2.4}}}]}, {"charge": "0", "start": {"vacant_O_site_in_the_perfect_film": {"its_metals_(and_how_many_O_each_has)": "Ge at 1.77 Å (4 O), In at 2.04 Å (4 O), In at 2.28 Å (6 O)", "Bader_charge_e": -1.27, "electron's_potential_energy_over_the_mean_at_O_eV": -0.46}, "trapped_electrons": {"of_the_highest_filled_level": "Ge with 3 O has 15% (and gains 0.77 e), In with 3 O has 14% (and gains 0.44 e)", "closest_of_those_metals": "Ge–In at 2.79 Å, against 3.35 in the perfect film"}}, "search": "13 relaxations at neighbouring places, 17 NEBs and 16 saddles", "ionising": "It can give electrons to the conduction band. In r²SCAN the lowest such way found has its top 0.72 eV over the start. That is only an upper bound, and has no rate, since the band lies well over its true edge at this k-point. That way is lower than any hop that was found at this charge, so in r²SCAN it would probably ionise first.", "hops": [{"hop": "the vacancy moves", "saddles_on_the_way": 3, "film's_change": {"furthest_move": "O by 2.85 Å", "move_over_0.5_Å": "1 O", "bonds_broken": "1 In–O and 1 Ge–O", "bonds_made": "1 In–O and 1 Ge–O"}, "saddle": {"its_unstable_mode_moves_most": "O", "moving_O's_metals": "In at 1.94 Å (4 O), In at 2.07 Å (5 O)", "atoms_within_3.5_Å_of_the_moving_O_xyz": "O 0.00 0.00 0.00; In 0.07 -0.95 1.69; In -1.20 -0.23 -1.67; O -0.74 1.87 -1.82; O 0.23 2.23 1.74; O 2.15 1.72 -0.72; In -1.11 2.67 0.05; O -1.70 -2.32 -0.91; Ge 3.11 0.31 -0.47; O -1.18 0.22 3.02; O 0.02 -1.44 -2.94; O 3.11 -0.84 0.86", "imaginary_wavenumber_cm⁻¹": 87}, "end": {"trapped_electrons": {"of_the_highest_filled_level": "Ge with 3 O has 27% (and gains 0.98 e), In with 5 O has 7% (and gains 0.17 e)", "closest_of_those_metals": "Ge–In at 2.81 Å, against 3.33 in the perfect film"}, "metals_about_the_emptied_site": "In2Ge"}, "end_over_the_start_eV": {"r²SCAN": -0.08, "HSE06": -0.17, "DD-PBE0": -0.18, "HISS": -0.31, "HSE06, relaxed": -0.17}, "barrier_eV": {"r²SCAN": 1.31, "HSE06": 1.13, "DD-PBE0": 1.13, "HISS": 1.0, "HSE06, relaxed": 1.12}, "barrier's_range_across_methods": {"eV": 0.31, "percent_of_their_mean": 27}, "zero-point_change_eV": 0.06, "other_saddles_that_slow_it": [{"over_r²SCAN's_highest_eV": {"r²SCAN": -0.11, "HSE06": 0.1, "DD-PBE0": 0.18, "HISS": 0.48}, "imaginary_wavenumber_cm⁻¹": 116, "zero-point_change_eV": 0.01, "prefactor_THz": {"100 °C": 1.1, "250 °C": 1.2, "400 °C": 1.2}}], "rates": {"100 °C": {"prefactor_THz": 0.094, "log10_of_the_rate_per_second": {"DD-PBE0": -5.6}}, "250 °C": {"prefactor_THz": 0.12, "log10_of_the_rate_per_second": {"DD-PBE0": -0.6}}, "400 °C": {"prefactor_THz": 0.14, "log10_of_the_rate_per_second": {"DD-PBE0": 2.2}}}, "notes": ["Its rates count the other saddle given too, while the barrier and the prefactor beside them are those of r²SCAN's highest alone. A height over it is from single points at both saddles, as the search left them, with spin tested only at a narrow gap.", "It has no rate in r²SCAN, HSE06, HISS and relaxed HSE06, where at another of its saddles the highest filled level lies over the conduction edge or within 0.3 eV of it."]}], "notes": ["The search went on past any minimum in which its electrons stayed on the same two metals, or in the same lone pair of a Sn, Sb or Ge, and counted that as its own site."]}], "note_on_the_runs": "A run of rough relaxations has up to four, with the time of all and the steps of the longest.", "run_times": ["rough r²SCAN relaxations of a search, in our DFT code, 7 runs (154 atoms): 67 to 1,043 s each on 4 vCPUs (AMD EPYC, Intel Xeon).", "rough r²SCAN bands, with their saddles and descents, in our DFT code, 62 runs (154 atoms): 148 to 4,034 s each on 4 vCPUs (AMD EPYC, Intel Xeon).", "r²SCAN saddle search and single point, in our DFT code, 5 runs (154 atoms): 328 to 778 s each on 8 vCPUs (Intel Xeon).", "single points in HSE06, DD-PBE0, HISS, with the search for lower states, in our DFT code, 6 runs (154 atoms): 542 to 1,513 s each on 16 vCPUs (AMD EPYC, Intel Xeon).", "HSE06 saddle search and single point, in our DFT code, 3 runs (154 atoms): 680 to 1,194 s each on 16 vCPUs (AMD EPYC).", "r²SCAN relaxation and single point, in our DFT code, 4 runs (154 atoms): 278 to 418 s each on 8 vCPUs (Intel Xeon).", "HSE06 relaxation and single point, in our DFT code, 4 runs (154 atoms): 396 to 550 s each on 16 vCPUs (AMD EPYC).", "the whole cell's rough r²SCAN force constants, by finite differences, in our DFT code, 10 runs (154 atoms): 141 to 218 s each on one H100.", "single points in HSE06, DD-PBE0, HISS, with the search for lower states, in our DFT code (154 atoms): 38 s on one H100.", "HSE06 saddle search and single point, in our DFT code (154 atoms): 29 s on one H100.", "single points in HSE06, DD-PBE0, HISS, with the search for lower states, in our DFT code (154 atoms): 1,369 s on 32 vCPUs (AMD EPYC).", "single points in r²SCAN, HSE06, DD-PBE0, HISS, with the search for lower states, in our DFT code, 8 runs (154 atoms): 40 to 169 s each on one H100."]}